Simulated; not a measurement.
{"property": "ideal shear strength", "host": "GaSb", "host_structure": "zinc-blende", "load": "shear on (1 1 1) along [1 1 -2]", "hydrostatic_pressure_GPa": 8, "series": ["The ideal strength of zinc-blende GaSb in shear on (1 1 1) along [1 1 -2], by pressure"], "definition": "The crystal's (1 1 1) planes, whose normal is z, are sheared evenly towards [1 1 -2], which is x, with its atoms and the other five stresses relaxed. The pressure, which is negative in tension, is applied first and kept. Strains are from that state, and stresses are beyond it. The ideal strength is the first peak of the true stress against the engineering strain, along a path that keeps the cell's periodicity and the symmetry that the load leaves. It is an upper bound for a crystal with no defects, and real ones usually fail far below it.", "method": "r²SCAN, PBEsol and RPBE each relaxed the crystal and followed its own path, in VASP 6.6.1 (a patched build), in a cell of 2 atoms with 4,096 k-points and Gaussian smearing of 0.1 eV. All values are from plane waves to 600 eV and the PAW datasets Ga_h and Sb_d_GW. Stresses were corrected for the basis's Pulay stress. An optimiser of ours relaxed whatever the load's symmetry leaves free, until what was left should change the stress by about 1% or 0.02 GPa, though a point, even the peak, can be some 6% high where the crystal is about to give way. The highest point was then nudged, within that symmetry, and relaxed again more tightly. A fall of under 2% or 0.03 GPa isn't counted as a peak. The peak is the highest calculated point, so its strain can be off by half a step, and its stress can be about 2% low. HSE06 is a single point at r²SCAN's peak, on 125 k-points. Its stress is the slope of its energy along that path, with r²SCAN's change to the finer mesh added, so it only estimates its own peak. The runs had no spin, and at the highest stress a start from parallel moments found no lower state. r²SCAN's path was tested near its highest stress, and further back if it was unstable there. The test took the phonons by finite displacements (Phonopy), at the 4 wavevectors of a supercell of 8 atoms with 168 k-points, and long waves in every direction from the elastic constants under that stress. It misses instabilities at other wavevectors, and any that has healed by that strain. Wavevectors are in the conventional cell's reciprocal vectors. Gaps are those on the k-mesh. There is no spin–orbit coupling, zero-point motion or temperature.", "known_errors": "Values of this sort haven't been checked against measurements. In a sample of cases, a finer k-mesh with less smearing moved most peaks by under 1%, but several metals' by up to 7%. Where a curve pauses, the mesh can also decide whether that pause counts as the first peak, and so change the value severalfold. Single points in a second code, our DFT code, on the same structures gave most peak stresses within 2%, and all over 1 GPa within 6%. Where PBEsol's peak was estimated in the same way as HSE06's, as a test, it missed that functional's own by 1% at the median, but by over 10% in a few cases.", "doubts": ["Some of these results are doubtful; see the notes after them."], "peak_stress_GPa": {"r2SCAN": 3.23, "PBEsol": 2.34, "RPBE": 2.66, "HSE06": 3.47}, "agreement": "The methods span 1.13 GPa, or 39% of their mean size.", "strain_at_the_peak_percent": {"r2SCAN": 21.0, "PBEsol": 17.5, "RPBE": 17.5}, "how_the_path_ends": {"r2SCAN, PBEsol and RPBE": "The stress passes through a smooth peak."}, "earlier_instability": "In r²SCAN no tested phonon or long wave is clearly unstable at a strain of 17.5%, where the stress is 99% of its highest.", "unstrained_crystal": {"space_group": "F-43m (216)", "conventional_cell_to_which_the_indices_refer": {"r2SCAN": {"a_ang": 5.905}, "PBEsol": {"a_ang": 5.879}, "RPBE": {"a_ang": 5.995}}, "structure_r2SCAN": {"cell_ang": [[-1.205, 2.088, 3.409], [-1.205, -2.088, 3.409], [2.411, 0.0, 3.409]], "atoms_ang": ["Ga 0.000 0.000 0.000", "Sb 0.000 0.000 2.557"]}}, "path_r2SCAN": {"columns": ["strain_percent", "stress_GPa", "enthalpy_meV_per_atom", "volume_change_percent", "strain_along_z_percent", "the_Ga–Sb_bond_that_stretches_most_ang", "gap_eV"], "rows": ["0.0 | 0.0 | 0.0 | 0.0 | 0.0 | 2.557 | 0.93", "1.4 | 0.41 | 0.5 | 0.0 | 0.0 | 2.559 | 0.8", "3.5 | 0.98 | 2.8 | 0.0 | 0.0 | 2.562 | 0.61", "7.0 | 1.82 | 10.9 | -0.1 | 0.1 | 2.567 | 0.28", "10.5 | 2.49 | 23.3 | -0.2 | 0.1 | 2.572 | 0.0", "14.0 | 2.95 | 39.0 | -0.5 | 0.1 | 2.577 | 0.0", "17.5 | 3.21 | 56.9 | -0.8 | 0.0 | 2.581 | 0.0", "21.0 | 3.23 | 75.7 | -1.3 | -0.1 | 2.584 | 0.0", "24.5 | 3.21 | 94.6 | -1.8 | -0.3 | 2.589 | 0.0", "28.0 | 3.07 | 113.2 | -2.5 | -0.7 | 2.593 | 0.0"]}, "tests_of_stability_r2SCAN": {"columns": ["strain_percent", "lowest_phonon", "stiffness_of_the_softest_long_wave_GPa"], "rows": ["17.5 | 1.03 THz at q = (0, 0, 1) | 5.8"]}, "path_PBEsol_strain_percent_and_stress_GPa": "0.0 0.0; 1.4 0.36; 3.5 0.86; 7.0 1.56; 10.5 2.05; 14.0 2.32; 17.5 2.34; 21.0 2.26", "path_RPBE_strain_percent_and_stress_GPa": "0.0 0.0; 1.4 0.35; 3.5 0.83; 7.0 1.54; 10.5 2.1; 14.0 2.47; 17.5 2.66; 21.0 2.61; 24.5 2.51", "at_the_highest_stress_r2SCAN": {"space_group": "Cm (8)", "stresses_xx_yy_zz_yz_xz_xy_GPa_tension_positive": [0.0, -0.01, 0.0, 0.0, 3.23, 0.0], "bonds_in_the_cell_with_their_lengths_unstrained_and_here_ang": ["2 Ga–Sb: 2.56 to 2.58", "2 Ga–Sb: 2.56 to 2.55"], "structure": {"cell_ang": [[-0.438, 2.155, 3.406], [-0.438, -2.155, 3.406], [3.023, 0.0, 3.406]], "atoms_ang": ["Ga -0.031 0.000 0.022", "Sb 0.568 0.000 2.532"]}}, "gaps_there_on_HSE06's_mesh_eV": {"HSE06": 0.0, "r2SCAN": 0.0}, "notes_on_the_results": {"doubts": ["HSE06's estimate is rough, since on its coarser k-mesh the same estimate of r²SCAN's own stress is 8% off."]}, "run_times": ["r²SCAN relaxation of the crystal, in VASP, 2 runs (2 atoms): 147 to 235 s each on 16 vCPUs (AMD EPYC).", "r²SCAN relaxations along the path, in VASP, 4 runs (2 atoms): 1,226 to 1,689 s each on 16 vCPUs (AMD EPYC, Intel Xeon).", "r²SCAN single point at the peak, and a trial of moments, in VASP (2 atoms): 716 s on 16 vCPUs (AMD EPYC).", "HSE06 single point at the peak, in VASP (2 atoms): 1,824 s on 32 vCPUs (AMD EPYC).", "r²SCAN single point at the peak, in VASP (2 atoms): 22 s on 16 vCPUs (AMD EPYC).", "r²SCAN phonons and stiffness of the unstrained crystal, in VASP (32 atoms): 6,868 s on 32 vCPUs (Intel Xeon).", "r²SCAN phonons and stiffness of the strained crystal, in VASP (8 atoms): 2,951 s on 32 vCPUs (Intel Xeon).", "PBEsol relaxation of the crystal, in VASP (2 atoms): 56 s on 16 vCPUs (AMD EPYC).", "PBEsol relaxations along the path, in VASP (2 atoms): 1,329 s on 16 vCPUs (AMD EPYC).", "RPBE relaxation of the crystal, in VASP (2 atoms): 40 s on 16 vCPUs (AMD EPYC).", "RPBE relaxations along the path, in VASP, 2 runs (2 atoms): 420 to 1,203 s each on 16 vCPUs (AMD EPYC, Intel Xeon)."]}